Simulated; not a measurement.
{"subject": "Diffusion of O along the coincidence interface of Rh(111) with β-Si3N4(0001)", "series": ["Solutes and the host's own atoms diffusing along the coincidence interface of Rh(111) with β-Si3N4(0001), in which the moving element changes", "Diffusion of O along interfaces of Rh (fcc), in which the liner or cap changes"], "method": "Plane-wave PAW r²SCAN, at a cutoff of 540 eV, with no spin–orbit coupling, zero-point energy, tunnelling or entropy. The periodic cell has 293 sites and one defect, 13.4 Å from its images. Its size is fixed, as are the atoms at its second interface, 10.7 Å away through the Rh and 12.0 Å on the other side. The perfect crystal's cell has 108 sites, and meshes that are about as dense. A learned potential proposed the defect's forms and the hops between them, some of several atoms at once, from 4.4 Å into the Rh, where heights are negative, to 1.0 Å beyond the interface. The guest wasn't tried on the sites of the Si3N4 or inside that, where it may lie lower. An optimiser of ours then relaxed on r²SCAN's forces the forms that might be lowest, and the forms and saddles of the lowest routes, aiming at 0.03 eV/Å, on 2 k-points and with a Gaussian smearing of 0.25 eV. Those runs had no spin. For some lesser hop it found only a path that stays under the route's top, and no saddle. Hops in which atoms pass from site to site in a ring round the cell were left out. Each relaxed hop was traced from end to end, in steps that move no atom by more than about 1 Å, so a short one may have no points but its ends and its top. No frequencies were calculated. Each energy is a single point on 19 k-points, with a search for lower electronic states, extrapolated from a smearing of 0.15 eV. There the program solves a few k-points and interpolates to the rest, and the search's trials take a coarser mesh. The other methods are such single points on r²SCAN's deciding structures, on 19 k-points, scaled to their own volume of Rh: PBEsol (510 eV, lengths × 0.9943) and RPBE (510 eV, lengths × 1.0142). Lengths, charges and moments are r²SCAN's. A route is a chain of hops that carries O on without end, at least partly along the named direction, and its migration barrier is its highest point over that defect's lowest form. Each activation energy counts from the lowest state in its own cell, so where the interface binds the mover it can have a higher one than the crystal and still carry more. An activation energy adds the cost of forming that defect from the lowest state of O in the same cell, with the host's atoms taken from or given to the perfect crystal. O was made to travel only as an interstitial.", "known_errors": "In random cases without a gap, a second search, twice as hard and on another potential, changed the easiest direction's value by 0.03 eV on average (2% of the mean value), and by over 0.1 eV in 4 of 32, and the other direction's by 0.02 eV on average (1% of the mean value), and by over 0.1 eV in 3 of 32. In tests, mostly of metals' grain boundaries, a new search in a cell of about twice the area changed the easiest direction's value by 0.15 eV on average (8% of the mean value), and by over 0.1 eV in 7 of 12, and the other direction's by 0.13 eV on average (6% of the mean value), and by over 0.1 eV in 3 of 11. One ordered boundary or interface at 0 K isn't a real one, which is more disordered and has many routes.", "lab_check": "This sort missed its lab check, of activation energies along wires' interfaces. Differences between liners or caps were off by 0.39 eV, or 128% of their measured size. Real liners and caps are often amorphous, and ours are crystals.", "clean_interface": {"method": "r²SCAN", "surface_cells_of_wire_and_partner": [25, 3], "angle_between_their_shortest_lattice_vectors_deg": 30.0, "wire_strain_percent": 0, "partner_principal_strains_percent": [2.0, 2.0], "wire_thickness_A": 10.7, "partner_thickness_A": 12.0, "wire_atoms_in_a_full_layer": 25, "wire_atoms_added_at_the_interface": 0, "wires_outer_layers": [{"atoms": 25, "spacing_from_the_partners_first_layer_A": 1.95}], "pairs_across_the_interface": {"Rh-N": {"shortest_A": 2.08, "within_2.56_A": {"pairs_per_nm2": 11.5, "mean_A": 2.2}}, "Rh-Si": {"shortest_A": 2.26, "within_3.04_A": {"pairs_per_nm2": 19.2, "mean_A": 2.67}}}, "work_of_separation_J_m2": 2.5, "work_of_parting_one_layer_within_the_wire_J_m2": 3.88, "found_by": "learned potentials' searches over translations and the number of the wire's atoms, with the lowest forms relaxed in r²SCAN. The orientation and termination were chosen, and the interface was kept sharp."}, "doubts": ["Some of these results are doubtful; see the notes after them."], "in_the_perfect_crystal": [{"defect": "O on a site", "searched": {"PET-MAD": {"starts": 5, "forms": 1}, "r²SCAN": {"forms": 1}}, "forms": [{"form": "A", "O": {"neighbours_A": {"Rh": [1.97, 1.97, 1.97]}, "next_atom_beyond_those_A": 2.9, "Voronoi_volume_A3": 12.9, "from_the_nearest_Rh_site_A": 1.05, "Bader_charge_e": -0.8}, "over_the_lowest_form_eV": {"r²SCAN": 0.0}}], "lowest_form_over_the_lowest_state_of_O_here_eV": {"r²SCAN": 0.28, "PBEsol": 0.25, "RPBE": 0.17}}, {"defect": "O as an interstitial", "searched": {"PET-MAD": {"starts": 23, "forms": 2, "paths": 8}, "r²SCAN": {"forms": 2, "paths": 1}}, "forms": [{"form": "A", "O": {"neighbours_A": {"Rh": [1.91, 1.91, 1.91, 1.91]}, "next_atom_beyond_those_A": 3.17, "Voronoi_volume_A3": 10.2, "Bader_charge_e": -0.87}, "over_the_lowest_form_eV": {"r²SCAN": 0.0}}, {"form": "B", "O": {"neighbours_A": {"Rh": [2.05, 2.05, 2.05, 2.05, 2.05, 2.05]}, "next_atom_beyond_those_A": 3.33, "Voronoi_volume_A3": 8.6, "Bader_charge_e": -0.92}, "over_the_lowest_form_eV": {"r²SCAN": 0.99}}], "lowest_form_over_the_lowest_state_of_O_here_eV": {"r²SCAN": 0.0, "PBEsol": 0.0, "RPBE": 0.0}, "main_hops": [{"hop": 1, "between_forms": ["A", "B"], "atoms_that_move_A": [["O", 1.64]], "O_at_the_top": {"neighbours_A": {"Rh": [1.88, 1.88, 1.88]}, "next_atom_beyond_those_A": 2.52, "Voronoi_volume_A3": 9.6, "Bader_charge_e": -0.89}, "top_over_its_two_ends_eV": {"r²SCAN": [1.53, 0.53]}, "top_over_the_lowest_form_eV": {"r²SCAN": 1.53}}], "lowest_route_in_any_direction": {"hops_in_a_repeat": 2, "repeat_A": 2.69, "highest_hop": 1, "migration_barrier_eV": {"r²SCAN": 1.53, "PBEsol": 1.48, "RPBE": 1.33}}}], "at_the_interface": [{"defect": "O on a site", "searched": {"PET-MAD": {"starts": 34, "forms": 21}, "r²SCAN": {"forms": 5}}, "forms": [{"form": "A", "O": {"height_A": -0.33, "neighbours_A": {"Si": [1.61], "Rh": [1.96, 2.02]}, "next_atom_beyond_those_A": 2.62, "Voronoi_volume_A3": 13.0, "from_the_nearest_Rh_site_A": 1.68, "Bader_charge_e": -1.34}, "over_the_lowest_form_eV": {"r²SCAN": 0.0}}], "lowest_form_over_the_lowest_state_of_O_here_eV": {"r²SCAN": 0.0, "PBEsol": 0.0, "RPBE": 0.0}}, {"defect": "O as an interstitial", "searched": {"PET-MAD": {"starts": 188, "forms": 80, "paths": 520}, "r²SCAN": {"forms": 10, "paths": 6, "further_tops_looked_at": 8}}, "forms": [{"form": "A", "O": {"height_A": -0.06, "neighbours_A": {"Si": [1.63], "Rh": [1.99, 2.04, 2.11]}, "next_atom_beyond_those_A": 2.6, "Voronoi_volume_A3": 10.5, "Bader_charge_e": -1.3}, "over_the_lowest_form_eV": {"r²SCAN": 0.0}}, {"form": "B", "O": {"height_A": 0.55, "neighbours_A": {"Si": [1.64, 2.04], "Rh": [1.92], "N": [2.23]}, "next_atom_beyond_those_A": 2.46, "Voronoi_volume_A3": 10.8, "Bader_charge_e": -1.41}, "over_the_lowest_form_eV": {"r²SCAN": 0.55}}, {"form": "C", "O": {"height_A": -0.07, "neighbours_A": {"Rh": [1.92, 1.92, 1.92]}, "next_atom_beyond_those_A": 2.49, "Voronoi_volume_A3": 11.9, "Bader_charge_e": -0.8}, "over_the_lowest_form_eV": {"r²SCAN": 0.83}}, {"form": "D", "O": {"height_A": 0.71, "neighbours_A": {"Si": [1.68], "Rh": [1.9]}, "next_atom_beyond_those_A": 2.43, "Voronoi_volume_A3": 14.3, "Bader_charge_e": -1.2}, "over_the_lowest_form_eV": {"r²SCAN": 1.01}}, {"form": "E", "O": {"height_A": 0.3, "neighbours_A": {"Si": [1.64], "Rh": [1.96, 2.06]}, "next_atom_beyond_those_A": 2.41, "Voronoi_volume_A3": 10.1, "Bader_charge_e": -1.32}, "over_the_lowest_form_eV": {"r²SCAN": 1.02}}, {"form": "F", "O": {"height_A": 0.15, "neighbours_A": {"Rh": [1.92, 1.98, 2.04]}, "next_atom_beyond_those_A": 2.34, "Voronoi_volume_A3": 12.7, "Bader_charge_e": -0.82}, "over_the_lowest_form_eV": {"r²SCAN": 1.1}}, {"form": "G", "O": {"height_A": 0.11, "neighbours_A": {"Rh": [1.94, 1.94, 2.03]}, "next_atom_beyond_those_A": 2.44, "Voronoi_volume_A3": 13.1, "Bader_charge_e": -0.84}, "over_the_lowest_form_eV": {"r²SCAN": 1.21}}], "lowest_form_over_the_lowest_state_of_O_here_eV": {"r²SCAN": 0.23, "PBEsol": 0.19, "RPBE": 0.26}, "main_hops": [{"hop": 1, "between_forms": ["F", "D"], "atoms_that_move_A": [["O", 1.32]], "O_at_the_top": {"height_A": 0.62, "neighbours_A": {"Rh": [1.89, 2.34], "Si": [2.15], "N": [2.52]}, "next_atom_beyond_those_A": 2.71, "Voronoi_volume_A3": 13.9, "Bader_charge_e": -0.93}, "top_over_its_two_ends_eV": {"r²SCAN": [0.61, 0.7]}, "top_over_the_lowest_form_eV": {"r²SCAN": 1.71}}, {"hop": 2, "between_forms": ["F", "E"], "atoms_that_move_A": [["O", 2.49]], "O_at_the_top": {"height_A": 0.28, "neighbours_A": {"Si": [1.61], "Rh": [1.9]}, "next_atom_beyond_those_A": 2.36, "Voronoi_volume_A3": 11.9, "Bader_charge_e": -1.33}, "top_over_its_two_ends_eV": {"r²SCAN": [0.62, 0.69]}, "top_over_the_lowest_form_eV": {"r²SCAN": 1.72}}, {"hop": 3, "between_forms": ["G", "B"], "atoms_that_move_A": [["O", 4.55]], "O_at_the_top": {"height_A": 1.03, "neighbours_A": {"Si": [1.79, 1.92]}, "next_atom_beyond_those_A": 2.24, "Voronoi_volume_A3": 10.5, "Bader_charge_e": -1.46}, "top_over_its_two_ends_eV": {"r²SCAN": [0.66, 1.32]}, "top_over_the_lowest_form_eV": {"r²SCAN": 1.87}}, {"hop": 4, "between_forms": ["C", "E"], "atoms_that_move_A": [["O", 2.2]], "O_at_the_top": {"height_A": 0.07, "neighbours_A": {"Rh": [1.85, 1.86]}, "next_atom_beyond_those_A": 2.44, "Voronoi_volume_A3": 11.4, "Bader_charge_e": -0.8}, "top_over_its_two_ends_eV": {"r²SCAN": [1.05, 0.86]}, "top_over_the_lowest_form_eV": {"r²SCAN": 1.88}}], "lowest_route_along_[-101]": {"hops_in_a_repeat": 9, "repeat_A": {"[-101]": 6.72, "[1-21]": 11.64}, "highest_hop": 4, "migration_barrier_eV": {"r²SCAN": 1.88, "PBEsol": 1.4, "RPBE": 1.59}}, "lowest_route_along_[1-21]": {"hops_in_a_repeat": 9, "repeat_A": {"[-101]": 6.72, "[1-21]": 11.64}, "highest_hop": 4, "migration_barrier_eV": {"r²SCAN": 1.88, "PBEsol": 1.4, "RPBE": 1.59}}}], "result": {"in the perfect crystal": {"carried_in_r²SCAN_by": "O as an interstitial", "activation_energy_eV": {"r²SCAN": 1.53, "PBEsol": 1.48, "RPBE": 1.33}}, "along [-101]": {"carried_in_r²SCAN_by": "O as an interstitial", "activation_energy_eV": {"r²SCAN": 2.12, "PBEsol": 1.59, "RPBE": 1.85}}, "along [1-21]": {"carried_in_r²SCAN_by": "O as an interstitial", "activation_energy_eV": {"r²SCAN": 2.12, "PBEsol": 1.59, "RPBE": 1.85}}, "segregation_energy_eV_negative_if_bound": {"r²SCAN": -2.76, "PBEsol": -2.51, "RPBE": -2.63}, "easiest_top_over_the_lowest_state_in_the_perfect_crystal_eV": {"r²SCAN": -0.64, "PBEsol": -0.93, "RPBE": -0.78}, "easiest_direction_less_the_perfect_crystal_eV": {"r²SCAN": 0.59, "PBEsol": 0.1, "RPBE": 0.52}, "agreement": "The methods agree on the sign. In r²SCAN, PBEsol and RPBE the activation energy is higher along the interface. They span 0.49 eV, or 83% of the largest.", "with_the_segregation_energy_counted": {"about": "That difference plus the segregation energy is the change in the activation energy of the flux of O, while it's dilute and in equilibrium with the perfect crystal. A strongly bound one soon fills its sites, and then gains less.", "easiest_direction_less_the_perfect_crystal_eV": {"r²SCAN": -2.17, "PBEsol": -2.41, "RPBE": -2.11}, "agreement": "The methods agree on the sign. In r²SCAN, PBEsol and RPBE that flux has a lower activation energy along the interface. They span 0.30 eV, or 12% of the largest."}, "log10_rates": {"about": "The common logarithm of (kT/h) exp(−E/kT), per second, with that activation energy as E. The prefactor is assumed, and entropies and correlation are left out, so it may be off by a few powers of ten.", "at_100_C": {"easiest direction": {"r²SCAN": -15.7, "PBEsol": -8.6, "RPBE": -12.1, "spread": 7.1}, "perfect crystal": {"r²SCAN": -7.8, "PBEsol": -7.1, "RPBE": -5.1, "spread": 2.7}}, "at_400_C": {"easiest direction": {"r²SCAN": -2.7, "PBEsol": 1.2, "RPBE": -0.7, "spread": 3.9}, "perfect crystal": {"r²SCAN": 1.7, "PBEsol": 2.1, "RPBE": 3.2, "spread": 1.5}}}}, "structures": {"of": "O as an interstitial, at the interface, relaxed in r²SCAN", "cell_A": [[13.4368, 0.0, 0.0], [-6.7184, 11.6366, 0.0], [0.0, 0.0, 22.7301]], "interface_at_z_A": 11.37, "symbols": "Rh Rh Rh Rh Rh Rh Rh Rh Rh Rh Rh Rh Rh Rh Rh Rh Rh Rh Rh Rh Rh Rh Rh Rh Rh Si Si Si N N N N Si Si Si N N N N Si Si Si N N N N Si Si Si N N N N Si Si Si N N N N Si Si Si N N N N Rh Rh Rh Rh Rh Rh Rh Rh Rh Rh Rh Rh Rh Rh Rh Rh Rh Rh Rh Rh Rh Rh Rh Rh Rh Rh Rh Rh Rh Rh Rh Rh Rh Rh Rh Rh Rh Rh Rh Rh Rh Rh Rh Rh Rh Rh Rh Rh Rh Rh Rh Rh Rh Rh Rh Rh Rh Rh Rh Rh Rh Rh Rh Rh Rh Rh Rh Rh Rh Rh Rh Rh Rh Rh Rh Rh Rh Rh Rh Rh Rh Rh Rh Rh Rh Rh Rh Rh Rh Rh Rh Rh Rh Rh Rh Rh Rh Rh Rh Rh Si Si Si N N N N Si Si Si N N N N Si Si Si N N N N Si Si Si N N N N Si Si Si N N N N Si Si Si N N N N Si Si Si N N N N Si Si Si N N N N Si Si Si N N N N Si Si Si N N N N Si Si Si N N N N Si Si Si N N N N Si Si Si N N N N Si Si Si N N N N Si Si Si N N N N Si Si Si N N N N Si Si Si N N N N Si Si Si N N N N O", "lowest_form_A": [[-5.71, 11.63, 1.37], [-0.47, 2.35, 1.54], [-1.8, 4.59, 1.66], [-3.11, 6.84, 1.65], [-4.36, 9.4, 1.65], [3.65, 0.03, 1.66], [2.27, 2.32, 1.72], [0.87, 4.64, 1.72], [-0.51, 6.89, 1.37], [-1.77, 9.26, 1.48], [-0.43, 11.61, 1.4], [4.92, 2.31, 1.54], [3.58, 4.69, 1.72], [2.26, 6.99, 1.54], [0.9, 9.22, 1.62], [8.96, 0.0, 1.68], [7.53, 2.38, 1.62], [6.22, 4.76, 1.37], [4.87, 7.02, 1.66], [3.6, 9.34, 1.4], [11.73, 0.05, 1.62], [10.27, 2.33, 1.4], [8.9, 4.66, 1.48], [7.47, 7.04, 1.65], [6.3, 9.36, 1.48], [5.54, 6.32, 21.01], [5.15, 9.35, 21.0], [2.75, 7.55, 20.96], [4.5, 7.74, 21.07], [11.21, 1.06, 20.9], [6.91, 1.42, 20.9], [2.03, 9.16, 20.9], [-1.2, 10.26, 21.0], [5.16, 1.6, 20.96], [-4.02, 11.43, 21.01], [-2.27, 11.63, 21.07], [4.49, 4.95, 20.89], [0.19, 5.29, 20.89], [2.04, 1.4, 20.89], [-1.2, 2.49, 20.96], [-1.53, 5.52, 21.01], [9.48, 3.67, 21.0], [-2.23, 3.91, 21.07], [-2.25, 8.87, 20.9], [6.88, 9.14, 20.9], [8.8, 5.27, 20.9], [7.87, 1.4, 22.33], [1.57, 10.0, 22.33], [10.71, 0.25, 22.33], [8.96, 0.0, 22.29], [2.17, 6.68, 22.28], [6.59, 6.1, 22.42], [4.6, 10.22, 22.42], [1.18, 5.32, 22.3], [1.52, 2.25, 22.3], [4.01, 4.08, 22.3], [2.24, 3.88, 22.2], [-4.73, 10.64, 22.42], [-0.17, 10.3, 22.42], [4.7, 2.54, 22.28], [7.78, 9.15, 22.37], [8.34, 6.04, 22.37], [-2.68, 8.09, 22.37], [-4.48, 7.76, 22.28], [9.01, 2.75, 22.42], [-0.16, 2.42, 22.28], [-1.86, 6.54, 22.42], [-4.46, 10.88, 3.79], [0.89, 1.53, 3.75], [-0.46, 3.83, 3.81], [-1.77, 6.19, 3.78], [-3.09, 8.52, 3.75], [-1.76, 10.87, 3.79], [3.64, 1.55, 3.82], [2.25, 3.88, 3.87], [0.9, 6.22, 3.75], [-0.44, 8.52, 3.79], [0.9, 10.86, 3.79], [6.3, 1.54, 3.69], [4.96, 3.88, 3.76], [3.57, 6.24, 3.82], [2.26, 8.56, 3.68], [3.61, 10.86, 3.79], [8.97, 1.57, 3.79], [7.62, 3.89, 3.81], [6.26, 6.2, 3.79], [4.92, 8.55, 3.8], [6.3, 10.86, 3.8], [11.63, 1.56, 3.67], [10.31, 3.86, 3.8], [8.93, 6.19, 3.75], [7.62, 8.57, 3.75], [-3.12, 10.09, 5.95], [2.24, 0.79, 5.94], [0.9, 3.1, 6.0], [-0.41, 5.42, 5.92], [-1.77, 7.74, 5.95], [-0.44, 10.09, 5.96], [4.97, 0.79, 5.97], [3.61, 3.08, 6.01], [2.27, 5.44, 6.0], [0.92, 7.76, 5.95], [2.26, 10.09, 5.94], [7.65, 0.8, 5.94], [6.29, 3.09, 5.99], [4.94, 5.41, 5.95], [3.59, 7.77, 5.98], [4.96, 10.08, 5.98], [10.35, 0.78, 5.91], [8.98, 3.12, 5.99], [7.62, 5.43, 5.97], [6.3, 7.76, 5.96], [-5.8, 10.09, 5.97], [13.0, 0.78, 5.97], [11.66, 3.08, 5.97], [10.31, 5.43, 5.96], [-4.46, 7.76, 5.88], [-1.79, 9.34, 8.14], [3.58, 0.04, 8.1], [2.25, 2.32, 8.15], [0.92, 4.66, 8.15], [-0.4, 6.99, 8.09], [0.91, 9.32, 8.09], [6.31, 0.04, 8.13], [4.95, 2.35, 8.26], [3.61, 4.64, 8.16], [2.26, 6.96, 8.26], [3.59, 9.29, 8.14], [9.02, 0.02, 8.08], [7.68, 2.38, 8.2], [6.29, 4.63, 8.14], [4.94, 6.94, 8.1], [6.3, 9.27, 8.18], [4.99, 11.6, 8.17], [10.37, 2.32, 8.14], [9.02, 4.68, 8.17], [7.67, 7.01, 8.13], [-4.45, 9.26, 8.13], [0.9, 0.01, 8.13], [-0.4, 2.33, 8.26], [-1.73, 4.66, 8.08], [-3.16, 7.01, 8.14], [-0.43, 8.42, 10.21], [-1.9, 11.03, 10.25], [3.58, 1.71, 10.47], [2.26, 3.87, 10.29], [0.83, 6.18, 10.49], [2.18, 8.6, 10.34], [1.11, 10.99, 10.19], [6.45, 1.62, 10.37], [5.0, 3.94, 10.53], [3.48, 6.09, 10.52], [4.84, 8.4, 10.29], [3.64, 10.82, 10.31], [9.07, 1.58, 10.31], [7.71, 3.92, 10.46], [6.35, 6.2, 10.19], [7.62, 8.5, 10.47], [6.32, 10.78, 10.47], [11.7, 1.42, 10.36], [10.5, 3.86, 10.29], [9.01, 6.21, 10.46], [-3.09, 8.55, 10.49], [-4.49, 10.8, 10.18], [0.96, 1.48, 10.49], [-0.28, 3.81, 10.52], [-1.8, 6.26, 10.18], [5.57, 6.35, 12.31], [5.22, 9.5, 12.32], [2.8, 7.51, 12.38], [4.57, 7.84, 12.38], [11.18, 1.23, 12.38], [6.73, 1.41, 12.4], [2.08, 9.04, 12.4], [-1.3, 10.13, 12.6], [5.05, 1.61, 12.36], [-4.07, 11.39, 12.32], [-2.29, 11.55, 12.37], [4.46, 5.0, 12.28], [0.12, 5.28, 12.28], [2.03, 1.38, 12.29], [-1.23, 2.6, 12.38], [-1.61, 5.59, 12.33], [9.3, 3.7, 12.33], [11.06, 3.97, 12.38], [-2.32, 8.81, 12.41], [6.94, 9.31, 12.28], [8.62, 5.28, 12.28], [7.84, 1.4, 13.68], [1.53, 10.01, 13.7], [10.66, 0.25, 13.67], [8.91, 0.0, 13.61], [2.24, 6.65, 13.78], [6.48, 6.34, 13.78], [4.7, 10.3, 13.75], [1.16, 5.28, 13.68], [1.52, 2.29, 13.68], [3.93, 4.1, 13.69], [2.2, 3.89, 13.59], [-4.53, 10.6, 13.79], [-0.22, 10.17, 13.9], [4.59, 2.49, 13.78], [7.9, 9.2, 13.72], [8.19, 6.16, 13.72], [-2.82, 7.95, 13.77], [-4.55, 7.76, 13.7], [8.86, 2.83, 13.76], [-0.21, 2.51, 13.77], [-2.07, 6.37, 13.8], [5.48, 6.35, 15.2], [5.16, 9.39, 15.18], [2.7, 7.57, 15.19], [4.45, 7.78, 15.16], [11.16, 1.05, 15.17], [6.9, 1.43, 15.18], [2.0, 9.18, 15.18], [-1.23, 10.21, 15.29], [5.16, 1.62, 15.19], [-4.02, 11.46, 15.2], [4.45, 0.0, 15.19], [4.45, 4.92, 15.16], [0.19, 5.32, 15.16], [1.98, 1.43, 15.15], [-1.23, 2.46, 15.19], [-1.56, 5.49, 15.2], [9.41, 3.69, 15.18], [11.16, 3.88, 15.16], [-2.28, 8.8, 15.23], [6.91, 9.2, 15.17], [8.69, 5.3, 15.16], [7.89, 1.42, 16.6], [1.52, 10.03, 16.62], [10.68, 0.2, 16.6], [8.93, 0.0, 16.6], [2.21, 6.73, 16.63], [6.47, 6.32, 16.63], [4.69, 10.23, 16.63], [1.18, 5.3, 16.6], [1.51, 2.28, 16.6], [3.96, 4.08, 16.6], [2.22, 3.88, 16.58], [-4.52, 10.61, 16.64], [-0.24, 10.2, 16.7], [4.69, 2.47, 16.63], [7.89, 9.18, 16.61], [8.22, 6.15, 16.61], [-2.77, 7.94, 16.65], [-4.51, 7.76, 16.63], [8.92, 2.85, 16.63], [-0.24, 2.45, 16.62], [-2.03, 6.34, 16.65], [5.51, 6.34, 18.09], [5.17, 9.37, 18.08], [2.72, 7.57, 18.07], [4.47, 7.76, 18.09], [11.2, 1.03, 18.05], [6.93, 1.44, 18.05], [2.0, 9.17, 18.06], [-1.22, 10.22, 18.12], [5.17, 1.61, 18.07], [-4.01, 11.44, 18.09], [4.46, -0.0, 18.1], [4.48, 4.91, 18.04], [0.2, 5.32, 18.05], [1.98, 1.41, 18.04], [-1.22, 2.46, 18.07], [-1.55, 5.49, 18.1], [9.44, 3.69, 18.07], [-2.26, 3.88, 18.09], [-2.24, 8.79, 18.08], [6.92, 9.2, 18.06], [8.7, 5.29, 18.05], [7.92, 1.43, 19.48], [1.52, 10.03, 19.49], [10.7, 0.18, 19.48], [8.95, 0.0, 19.51], [2.23, 6.73, 19.5], [6.5, 6.32, 19.53], [4.69, 10.21, 19.53], [1.2, 5.31, 19.48], [1.52, 2.27, 19.48], [3.98, 4.07, 19.48], [2.23, 3.88, 19.49], [-4.51, 10.6, 19.54], [-0.22, 10.22, 19.54], [4.7, 2.46, 19.5], [7.9, 9.17, 19.49], [8.25, 6.14, 19.49], [-2.75, 7.95, 19.51], [-4.49, 7.76, 19.52], [8.96, 2.84, 19.53], [-0.23, 2.45, 19.49], [-2.02, 6.36, 19.54], [6.41, -1.5, 11.31]], "top_of_the_easiest_route_A": [[-5.71, 11.63, 1.37], [-0.47, 2.35, 1.54], [-1.8, 4.59, 1.66], [-3.11, 6.84, 1.65], [-4.36, 9.4, 1.65], [3.65, 0.03, 1.66], [2.27, 2.32, 1.72], [0.87, 4.64, 1.72], [-0.51, 6.89, 1.37], [-1.77, 9.26, 1.48], [-0.43, 11.61, 1.4], [4.92, 2.31, 1.54], [3.58, 4.69, 1.72], [2.26, 6.99, 1.54], [0.9, 9.22, 1.62], [8.96, 0.0, 1.68], [7.53, 2.38, 1.62], [6.22, 4.76, 1.37], [4.87, 7.02, 1.66], [3.6, 9.34, 1.4], [11.73, 0.05, 1.62], [10.27, 2.33, 1.4], [8.9, 4.66, 1.48], [7.47, 7.04, 1.65], [6.3, 9.36, 1.48], [5.54, 6.32, 21.01], [5.15, 9.35, 21.0], [2.75, 7.55, 20.96], [4.5, 7.74, 21.07], [11.21, 1.06, 20.9], [6.91, 1.42, 20.9], [2.03, 9.16, 20.9], [-1.2, 10.26, 21.0], [5.16, 1.6, 20.96], [-4.02, 11.43, 21.01], [-2.27, 11.63, 21.07], [4.49, 4.95, 20.89], [0.19, 5.29, 20.89], [2.04, 1.4, 20.89], [-1.2, 2.49, 20.96], [-1.53, 5.52, 21.01], [9.48, 3.67, 21.0], [-2.23, 3.91, 21.07], [-2.25, 8.87, 20.9], [6.88, 9.14, 20.9], [8.8, 5.27, 20.9], [7.87, 1.4, 22.33], [1.57, 10.0, 22.33], [10.71, 0.25, 22.33], [8.96, 0.0, 22.29], [2.17, 6.68, 22.28], [6.59, 6.1, 22.42], [4.6, 10.22, 22.42], [1.18, 5.32, 22.3], [1.52, 2.25, 22.3], [4.01, 4.08, 22.3], [2.24, 3.88, 22.2], [-4.73, 10.64, 22.42], [-0.17, 10.3, 22.42], [4.7, 2.54, 22.28], [7.78, 9.15, 22.37], [8.34, 6.04, 22.37], [-2.68, 8.09, 22.37], [-4.48, 7.76, 22.28], [9.01, 2.75, 22.42], [-0.16, 2.42, 22.28], [-1.86, 6.54, 22.42], [-4.47, 10.88, 3.79], [0.88, 1.53, 3.77], [-0.47, 3.84, 3.83], [-1.78, 6.19, 3.79], [-3.1, 8.52, 3.75], [-1.77, 10.87, 3.8], [3.63, 1.55, 3.82], [2.24, 3.88, 3.88], [0.89, 6.22, 3.76], [-0.45, 8.52, 3.8], [0.89, 10.86, 3.79], [6.29, 1.54, 3.69], [4.95, 3.88, 3.76], [3.56, 6.25, 3.82], [2.25, 8.56, 3.69], [3.6, 10.86, 3.79], [8.96, 1.57, 3.79], [7.6, 3.89, 3.8], [6.26, 6.2, 3.79], [4.91, 8.55, 3.79], [6.29, 10.87, 3.8], [11.62, 1.55, 3.69], [10.3, 3.86, 3.8], [8.93, 6.18, 3.75], [7.61, 8.57, 3.75], [-3.12, 10.08, 5.96], [2.23, 0.79, 5.95], [0.88, 3.1, 6.01], [-0.42, 5.44, 5.95], [-1.78, 7.75, 5.96], [-0.44, 10.1, 5.96], [4.96, 0.79, 5.98], [3.59, 3.08, 6.01], [2.26, 5.45, 6.01], [0.91, 7.77, 5.97], [2.23, 10.09, 5.95], [7.63, 0.8, 5.95], [6.28, 3.09, 5.98], [4.92, 5.41, 5.95], [3.57, 7.78, 5.98], [4.93, 10.08, 5.97], [10.31, 0.77, 5.95], [8.97, 3.11, 5.99], [7.61, 5.43, 5.96], [6.28, 7.77, 5.96], [-5.82, 10.09, 5.97], [12.98, 0.78, 5.98], [11.64, 3.07, 5.99], [10.3, 5.43, 5.96], [-4.47, 7.76, 5.88], [-1.79, 9.34, 8.15], [3.56, 0.02, 8.11], [2.23, 2.32, 8.16], [0.91, 4.66, 8.16], [-0.41, 7.0, 8.12], [0.85, 9.32, 8.17], [6.28, 0.04, 8.15], [4.93, 2.34, 8.27], [3.59, 4.64, 8.16], [2.24, 6.96, 8.26], [3.55, 9.3, 8.14], [8.96, 0.01, 8.12], [7.66, 2.37, 8.19], [6.27, 4.63, 8.13], [4.92, 6.95, 8.09], [6.25, 9.27, 8.17], [4.94, 11.59, 8.17], [10.34, 2.31, 8.15], [9.0, 4.68, 8.18], [7.66, 7.0, 8.12], [-4.46, 9.26, 8.11], [0.88, 0.0, 8.14], [-0.42, 2.32, 8.27], [-1.75, 4.66, 8.09], [-3.16, 6.99, 8.11], [-0.42, 8.57, 10.43], [-1.81, 11.02, 10.3], [3.56, 1.69, 10.5], [2.25, 3.86, 10.29], [0.84, 6.2, 10.53], [2.13, 8.62, 10.35], [0.89, 10.9, 10.32], [6.41, 1.62, 10.36], [4.99, 3.93, 10.52], [3.48, 6.08, 10.51], [4.77, 8.4, 10.29], [3.57, 10.82, 10.34], [9.01, 1.55, 10.32], [7.68, 3.91, 10.43], [6.31, 6.2, 10.18], [7.39, 8.52, 10.49], [6.22, 10.82, 10.39], [11.63, 1.42, 10.36], [10.46, 3.85, 10.3], [9.0, 6.18, 10.47], [-2.93, 8.54, 10.38], [-4.51, 10.78, 10.21], [0.94, 1.46, 10.5], [-0.29, 3.83, 10.52], [-1.78, 6.23, 10.17], [5.58, 6.35, 12.32], [5.16, 9.48, 12.34], [2.77, 7.48, 12.36], [4.54, 7.81, 12.38], [11.24, 1.2, 12.4], [6.76, 1.38, 12.39], [2.11, 9.05, 12.39], [-1.12, 10.12, 12.35], [5.07, 1.57, 12.37], [-4.03, 11.4, 12.33], [-2.25, 11.5, 12.39], [4.49, 4.99, 12.28], [0.14, 5.26, 12.29], [2.07, 1.38, 12.29], [-1.2, 2.58, 12.37], [-1.58, 5.55, 12.32], [9.3, 3.7, 12.34], [11.07, 3.94, 12.39], [-2.05, 8.68, 12.32], [6.85, 9.29, 12.35], [8.65, 5.29, 12.31], [7.86, 1.39, 13.68], [1.58, 10.02, 13.68], [10.68, 0.25, 13.68], [8.94, 0.01, 13.61], [2.24, 6.65, 13.78], [6.51, 6.35, 13.78], [4.67, 10.29, 13.78], [1.18, 5.26, 13.69], [1.55, 2.28, 13.69], [3.96, 4.09, 13.68], [2.23, 3.88, 13.6], [-4.5, 10.58, 13.78], [-0.17, 10.19, 13.77], [4.62, 2.48, 13.77], [7.92, 9.17, 13.71], [8.23, 6.17, 13.74], [-2.73, 7.93, 13.72], [-4.48, 7.75, 13.76], [8.87, 2.83, 13.76], [-0.18, 2.51, 13.78], [-2.04, 6.34, 13.79], [5.5, 6.35, 15.2], [5.18, 9.38, 15.18], [2.71, 7.57, 15.19], [4.46, 7.77, 15.16], [11.19, 1.05, 15.17], [6.92, 1.42, 15.17], [2.01, 9.17, 15.17], [-1.19, 10.22, 15.19], [5.18, 1.62, 15.19], [-3.99, 11.45, 15.19], [4.48, 0.0, 15.16], [4.48, 4.91, 15.15], [0.21, 5.3, 15.16], [2.0, 1.42, 15.16], [-1.21, 2.46, 15.19], [-1.54, 5.47, 15.2], [9.43, 3.68, 15.18], [11.18, 3.87, 15.16], [-2.22, 8.79, 15.17], [6.93, 9.2, 15.17], [8.71, 5.29, 15.18], [7.91, 1.42, 16.6], [1.53, 10.03, 16.6], [10.7, 0.19, 16.6], [8.95, 0.0, 16.59], [2.22, 6.73, 16.62], [6.49, 6.33, 16.64], [4.71, 10.23, 16.63], [1.19, 5.3, 16.6], [1.52, 2.27, 16.6], [3.98, 4.07, 16.6], [2.23, 3.88, 16.58], [-4.5, 10.61, 16.64], [-0.22, 10.2, 16.63], [4.7, 2.47, 16.63], [7.91, 9.18, 16.61], [8.24, 6.15, 16.62], [-2.74, 7.95, 16.61], [-4.49, 7.76, 16.62], [8.94, 2.85, 16.63], [-0.23, 2.44, 16.63], [-2.01, 6.34, 16.64], [5.52, 6.34, 18.09], [5.18, 9.37, 18.08], [2.73, 7.57, 18.06], [4.48, 7.76, 18.09], [11.21, 1.03, 18.05], [6.94, 1.44, 18.05], [2.0, 9.17, 18.05], [-1.2, 10.22, 18.08], [5.18, 1.61, 18.07], [-3.99, 11.44, 18.09], [4.47, 0.0, 18.09], [4.49, 4.91, 18.04], [0.21, 5.32, 18.05], [2.0, 1.41, 18.04], [-1.21, 2.46, 18.07], [-1.54, 5.49, 18.09], [9.45, 3.69, 18.08], [-2.24, 3.88, 18.09], [-2.23, 8.79, 18.06], [6.93, 9.2, 18.06], [8.72, 5.29, 18.06], [7.92, 1.42, 19.48], [1.52, 10.03, 19.48], [10.7, 0.18, 19.48], [8.96, 0.0, 19.51], [2.23, 6.73, 19.5], [6.51, 6.32, 19.53], [4.7, 10.21, 19.53], [1.2, 5.3, 19.48], [1.52, 2.27, 19.48], [3.99, 4.07, 19.48], [2.24, 3.88, 19.49], [-4.5, 10.6, 19.53], [-0.23, 10.22, 19.53], [4.7, 2.46, 19.5], [7.91, 9.17, 19.49], [8.26, 6.15, 19.5], [-2.74, 7.96, 19.5], [-4.48, 7.76, 19.52], [8.96, 2.84, 19.53], [-0.23, 2.45, 19.5], [-2.01, 6.36, 19.54], [-4.45, 8.56, 11.44]]}, "notes_on_the_results": {"doubts": ["For O as an interstitial, at the interface: the host can rebuild around it into a structure that is 1.47 eV lower in r²SCAN, at the relaxations' settings. That was set aside, so its forms here are only metastable, and a route through rebuilt ones might have a lower top."]}, "run_times": ["search for forms and paths on the learned potential PET-MAD, 15 runs (108 to 294 atoms): 3 to 4,629 s each on 8 vCPUs (AMD EPYC, Intel Xeon).", "search for forms and paths on the learned potential PET-MAD, 2 runs (293 to 294 atoms): 3 to 16,027 s each on 16 vCPUs (AMD EPYC).", "r²SCAN relaxations of forms, paths and saddles in the DFT code, 28 runs (293 to 294 atoms): 194 to 4,970 s each on 16 vCPUs (AMD EPYC, AMD EPYC 9755, Intel Xeon).", "r²SCAN single point, with a search for lower electronic states, in the DFT code, 12 runs (293 to 294 atoms): 108 to 143 s each on one H100.", "PBEsol stresses of the perfect crystal, for its lattice, in the DFT code (1 atoms): 6 s on 16 vCPUs (AMD EPYC).", "PBEsol single point, with a search for lower electronic states, in the DFT code, 5 runs (108 to 294 atoms): 22 to 60 s each on one H100.", "RPBE stresses of the perfect crystal, for its lattice, in the DFT code (1 atoms): 5 s on 16 vCPUs (AMD EPYC).", "RPBE single point, with a search for lower electronic states, in the DFT code, 5 runs (108 to 294 atoms): 24 to 60 s each on one H100.", "r²SCAN single point, with a search for lower electronic states, in the DFT code (293 atoms): 2,410 s on 32 vCPUs (AMD EPYC).", "PBEsol single point, with a search for lower electronic states, in the DFT code (293 atoms): 947 s on 32 vCPUs (AMD EPYC).", "RPBE single point, with a search for lower electronic states, in the DFT code (293 atoms): 2,154 s on 32 vCPUs (Intel Xeon).", "r²SCAN relaxations of forms, paths and saddles in the DFT code, 4 runs (108 to 109 atoms): 280 to 502 s each on 8 vCPUs (AMD EPYC, AMD EPYC 9755, Intel Xeon).", "r²SCAN single point, with a search for lower electronic states, in the DFT code, 4 runs (108 to 109 atoms): 495 to 1,091 s each on 16 vCPUs (AMD EPYC, Intel Xeon, Intel Xeon 6975P-C).", "PBEsol single point, with a search for lower electronic states, in the DFT code, 3 runs (108 to 109 atoms): 155 to 272 s each on 16 vCPUs (AMD EPYC, Intel Xeon).", "RPBE single point, with a search for lower electronic states, in the DFT code, 3 runs (108 to 109 atoms): 250 to 737 s each on 16 vCPUs (AMD EPYC, AMD EPYC 9755, Intel Xeon).", "r²SCAN single point, with a search for lower electronic states, in the DFT code (108 atoms): 37 s on one H200."]}